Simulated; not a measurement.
{"material": "Pm-3m TiRe(100) on R-3 Y₆WO₁₂(01-12)", "family": "metals on semiconductors and insulators", "design": {"substrate": "Y6WO12", "film": "TiRe", "fit": 1}, "method": "One abrupt interface between two stoichiometric slabs in vacuum, at 0 K, with the film strained to the substrate. Indices are on the axes of each space group's standard setting. Each crystal was relaxed beforehand in r²SCAN+rVV10 in VASP. The learned potential PET-MAD ranked its faces and endings, and with D3 chose the arrangement, and but for magnetic metals and some other magnets set the film's thinning and inner displacements and each slab's far face, which DFT holds as they are. r²SCAN+rVV10 in our DFT code (PAW, 480 eV, dipole correction) relaxed up to 6 Å on each side of the interface, and the same atoms of each slab alone, for up to three pairs of endings. The values are those of the pair with the highest work of separation less the cost of its two cuts, which is the potential's less what the bare slabs gain in DFT. Band edges are those of the unstrained bulk crystals in HSE06, plus any spin–orbit shift from r²SCAN in VASP, lined up by the atoms' potentials in each slab's middle, and followed to the interface along any field there.", "check_against_measurements": {"summary": "The barriers were compared with published measurements on 249 pairs, whatever face was measured and with a pair's two barriers related by its measured gap, and were 0.45 eV off for electrons and 0.53 for holes (root mean square), with the largest misses on wide gaps. Their differences between two substrates under one metal beat predicting none, though for electrons only narrowly without the gaps of over 5 eV, but those between two metals on one substrate didn't: they were 0.44 eV off against 0.38, though 70% of those measured at 0.2 eV or more had the right sign. The works were compared with those of 62 pairs, mostly from liquid drops on ceramics or glass and then raised by 28% (the median by which the solid metals' calculated surface energies exceed their liquids' measured surface tensions), and were 0.76 J/m² too high on average, most of all on nitrides, SiC and diamond, and their differences were worse than predicting none (1.04 against 0.54 J/m²). The dipole is unchecked. Where two metals' barriers were calculated to differ by 0.65 eV or more, the measured difference was typically a third of that, so a ranking of metals is the calculation's, and may not hold in real contacts. The 25 electron barriers that were calculated at 0.6 eV or less, with 1.5 eV or more for holes, were 0.5 eV too low on average. About a fifth of the library was added after this comparison: most of its magnets, ordered alloys and semimetals, every crystal of over 24 atoms, and those with Pr, Nd or a noble gas. Eleven electron barriers with those metals, seven of them Cr's, were then 0.77 eV off, or 0.43 without Cr on BN, which was 2.2 eV too low. Three more were stopped unfinished.", "properties": {"electron barrier": {"bar": "missed, with an error in a change of substrate of 0.63 eV, against a bar of 0.40 and 1.31 for predicting no change", "least_change_taken_as_resolved": "0.65 eV"}, "hole barrier": {"bar": "missed, with an error in a change of substrate of 0.80 eV, against a bar of 0.40 and 1.71 for predicting no change", "least_change_taken_as_resolved": "0.8 eV"}}, "failed": {"a barrier's change between two metals on one substrate": "an error of 0.44 eV, against a bar of 0.40 and 0.38 for predicting no change", "work of separation": "an error in a change of 1.04 J/m², against a bar of 0.45 and 0.54 for predicting no change"}}, "known_limit": "Against measurements of liquid metals on crystals with a gap, this method's works of separation did worse than predicting no change. They are those of ideal, clean faces, and can be many times the measured ones, above all on diamond, SiC and nitrides.", "warnings": ["Nothing tests how far the two crystals would react in time, or whether this interface could be grown. Other faces, endings or oxygen contents can give very different values."], "caution": "Some of these results are doubtful; see the notes after them.", "substrate": {"formula": "Y6WO12", "space_group": "R-3", "lattice_lengths_A": [9.737, 9.737, 9.293], "face": "(01-12)", "cells_in_the_ending": 1, "outer_planes_before_relaxing": "O, Y at 0.6 Å, O at 1.0 Å, YO₂ at 1.5 Å (the cut goes through a plane of YO₂, and leaves it partly filled, with O)", "on_the_relaxed_bare_face": "each element's outermost atom lies at a depth of 0.0 Å for O, 0.8 Å for Y and 2.4 Å for W", "hse06_gap_eV": 4.42, "r2scan_rvv10_gap_without_spin_orbit_coupling_eV": 3.46, "spin_orbit_coupling_included": true, "bare_ionisation_energy_eV": 7.22, "bare_electron_affinity_eV": 2.8}, "film": {"formula": "TiRe", "space_group": "Pm-3m", "lattice_lengths_A": [3.097, 3.097, 3.097], "face": "(100)", "cells_in_the_ending": 1, "outer_planes_before_relaxing": "Re, Ti at 1.5 Å", "on_the_relaxed_bare_face": "each element's outermost atom lies at a depth of 0.0 Å for Re and 1.3 Å for Ti", "note": "The lattice lengths are the unstrained crystal's, and the bare levels the strained film's.", "bare_work_function_eV": 4.5}, "fit": "6 cells of TiRe(100) on 1 of Y₆WO₁₂(01-12), with [010] along [01-1-1], in 62.5 Å² and 143 atoms; the film is strained by +4.8% and +3.6% in the plane and −3.9% along its normal", "values": {"electron_barrier_eV": 0.59, "hole_barrier_eV": 3.82, "work_of_separation_J_per_m2": 2.09, "shortest_distance_across_A": 1.99, "interface_dipole_eV": 1.1}, "standard_errors": {}, "definitions": {"electron_barrier_eV": "The substrate's conduction edge less the Fermi level.", "hole_barrier_eV": "The Fermi level less the substrate's valence edge.", "work_of_separation_J_per_m2": "The energy to part the interface into two relaxed slabs, with the film still strained.", "shortest_distance_across_A": "The shortest distance between an atom of the substrate and one of the film.", "interface_dipole_eV": "How far joining raises the film's levels against the substrate's, from where a common vacuum level puts them."}, "search": ["the learned potential PET-MAD, with D3's dispersion, relaxed 32 placings of 4 pairs of endings, and has a work of separation of 2.21 J/m² for this one", "Y₆WO₁₂ ends, before relaxing and in one cell of its face, in O, Y at 0.6 Å, O at 1.0 Å, YO₂ at 1.5 Å (the cut goes through a plane of YO₂, and leaves it partly filled, with O)", "TiRe ends, before relaxing and in one cell of its face, in Re, Ti at 1.5 Å"], "other_endings": ["in the same DFT with Y₆WO₁₂ ending in Y, O₂ at 0.7 Å, YO₂ at 1.2 Å, YO₂ at 2.0 Å, which ranks 0.25 J/m² behind: electron barrier 0.88 eV, hole barrier 3.54 eV, dipole +2.84 eV and work of separation 2.01 J/m², with a bare ionisation energy of 5.19 eV for Y₆WO₁₂ and Re–O nearest across (its joined cell's furthest atom, of O, moved 1.57 Å; less sure, for a rearranged joined cell)", "in the same DFT with TiRe ending in Ti, Re at 1.5 Å, which ranks 0.75 J/m² behind: electron barrier 0.27 eV, hole barrier 4.14 eV, dipole +0.23 eV and work of separation 1.58 J/m², with a bare work function of 3.30 eV for TiRe and Ti–O nearest across (its joined cell's furthest atom, of O, moved 0.95 Å; less sure, for charge in r²SCAN's own bands)"], "bonding": "shortest distance across 1.99 Å (Re–O, the film's atom first); contacts within 1.17 times their covalent radii and 0.7 Å of both atoms' shortest: Re–O 8.0 per nm² at 1.99–2.17 Å, Ti–O 3.2 per nm² at 2.08–2.63 Å, Re–Y 6.4 per nm² at 3.37–3.90 Å", "structure": {"cell_A": [[6.418, 0.0, 0.0], [0.0, 9.737, 0.0], [0.0, 0.0, 46.08]], "symbols": "O Y O O Y O Y O O W O O Y O Y O O O Y Y O O O Y O Y O O W O O Y O Y O O O Y Y O O O Y O Y O O W O O Y O Y O O O Y Y O O O Y O Y O O W O O Y O Y O O O Y Y O O O Y O Y O O W O O Y O Y O O Y O Ti Re Ti Re Ti Re Ti Re Ti Re Ti Re Ti Re Ti Re Ti Re Ti Re Ti Re Ti Re Ti Re Ti Re Ti Re Ti Re Ti Re Ti Re Ti Re Ti Re Ti Re Ti Re Ti Re Ti Re", "substrate_atoms": 95, "positions_from_the_learned_potential_A": [[6.12, 1.26, 6.89], [6.28, 9.09, 7.71], [2.11, 8.63, 7.91], [2.73, 1.65, 8.42], [0.54, 2.37, 8.4], [6.15, 7.04, 8.37], [1.65, 6.37, 9.11], [4.52, 9.27, 9.17], [3.72, 5.51, 9.32], [2.69, 9.72, 9.32], [1.42, 4.13, 9.35], [0.73, 0.43, 9.54], [3.49, 3.42, 9.77], [5.56, 2.81, 10.09], [4.87, 7.08, 10.2], [2.45, 8.14, 10.45], [3.17, 1.04, 10.9], [0.38, 6.11, 10.91], [5.49, 0.79, 11.2], [0.54, 4.03, 11.5], [5.74, 8.46, 11.8], [2.9, 3.75, 11.9], [3.76, 6.41, 12.32], [1.27, 7.48, 12.4], [0.5, 2.03, 12.43], [2.53, 1.45, 13.09], [5.38, 4.35, 13.23], [4.63, 0.78, 13.3], [3.52, 4.87, 13.4], [2.41, 8.96, 13.49], [1.66, 5.38, 13.57], [4.51, 8.29, 13.71], [0.1, 7.72, 14.34], [5.77, 2.28, 14.4], [3.3, 3.27, 14.47], [4.08, 5.95, 14.9], [1.27, 1.24, 14.99], [0.04, 5.7, 15.26], [1.55, 8.91, 15.61], [0.31, 3.63, 15.88], [3.92, 8.66, 15.97], [4.7, 1.6, 16.4], [2.23, 2.59, 16.47], [1.49, 6.89, 16.53], [3.49, 6.32, 17.16], [6.34, 9.22, 17.3], [5.6, 5.65, 17.37], [4.48, 0.0, 17.47], [3.37, 4.09, 17.56], [2.63, 0.51, 17.64], [5.48, 3.42, 17.78], [1.06, 2.85, 18.41], [0.32, 7.15, 18.47], [4.27, 8.14, 18.54], [5.05, 1.08, 18.97], [2.24, 6.11, 19.06], [1.01, 0.83, 19.33], [2.51, 4.04, 19.68], [1.28, 8.49, 19.94], [4.89, 3.79, 20.03], [5.67, 6.46, 20.46], [3.2, 7.46, 20.54], [2.46, 2.02, 20.59], [4.46, 1.45, 21.23], [0.89, 4.35, 21.37], [0.14, 0.78, 21.44], [5.45, 4.87, 21.54], [4.34, 8.96, 21.63], [3.59, 5.38, 21.71], [0.03, 8.29, 21.84], [2.03, 7.7, 22.53], [1.29, 2.29, 22.5], [5.23, 3.26, 22.6], [5.99, 5.95, 23.07], [3.19, 1.23, 23.14], [1.95, 5.68, 23.38], [3.46, 8.89, 23.72], [2.23, 3.62, 24.08], [5.84, 8.62, 24.1], [0.19, 1.61, 24.47], [4.18, 2.63, 24.58], [3.37, 6.91, 24.87], [5.36, 6.26, 25.4], [1.81, 9.25, 25.39], [1.07, 5.67, 25.48], [6.35, 0.04, 25.47], [5.34, 4.15, 25.49], [4.5, 0.48, 25.65], [0.96, 3.49, 25.93], [3.03, 2.68, 26.62], [1.97, 7.16, 26.63], [6.24, 8.21, 26.68], [0.47, 1.28, 27.01], [2.81, 0.57, 27.12], [1.82, 8.8, 28.47], [1.77, 6.87, 39.19], [3.38, 5.24, 37.91], [1.77, 6.87, 36.28], [3.38, 5.24, 34.82], [1.78, 6.88, 33.31], [3.32, 5.24, 31.86], [1.69, 6.73, 30.26], [3.76, 5.37, 28.83], [1.77, 3.62, 39.19], [3.38, 2.0, 37.91], [1.77, 3.62, 36.28], [3.38, 2.0, 34.82], [1.78, 3.59, 33.3], [3.33, 1.98, 31.75], [1.83, 3.57, 30.21], [3.83, 2.94, 28.42], [1.77, 0.38, 39.19], [3.38, 8.49, 37.91], [1.77, 0.38, 36.28], [3.38, 8.49, 34.82], [1.76, 0.38, 33.27], [3.33, 8.5, 31.75], [1.71, 0.23, 30.18], [3.72, 7.98, 28.97], [4.98, 6.87, 39.19], [0.17, 5.24, 37.91], [4.98, 6.87, 36.28], [0.17, 5.24, 34.82], [4.97, 6.9, 33.39], [0.25, 5.21, 31.87], [5.09, 6.75, 30.6], [6.23, 4.83, 28.85], [4.98, 3.62, 39.19], [0.17, 2.0, 37.91], [4.98, 3.62, 36.28], [0.17, 2.0, 34.82], [4.98, 3.6, 33.41], [0.2, 1.95, 31.74], [5.01, 3.66, 30.67], [6.23, 2.27, 28.66], [4.98, 0.38, 39.19], [0.17, 8.49, 37.91], [4.98, 0.38, 36.28], [0.17, 8.49, 34.82], [4.97, 0.38, 33.28], [0.18, 8.51, 31.75], [4.96, 0.45, 30.24], [6.06, 8.28, 28.78]], "relaxed_positions_A": [[6.12, 1.26, 6.89], [6.28, 9.09, 7.71], [2.11, 8.63, 7.91], [2.73, 1.65, 8.42], [0.54, 2.37, 8.4], [6.15, 7.04, 8.37], [1.65, 6.37, 9.11], [4.52, 9.27, 9.17], [3.72, 5.51, 9.32], [2.69, 9.72, 9.32], [1.42, 4.13, 9.35], [0.73, 0.43, 9.54], [3.49, 3.42, 9.77], [5.56, 2.81, 10.09], [4.87, 7.08, 10.2], [2.45, 8.14, 10.45], [3.17, 1.04, 10.9], [0.38, 6.11, 10.91], [5.49, 0.79, 11.2], [0.54, 4.03, 11.5], [5.74, 8.46, 11.8], [2.9, 3.75, 11.9], [3.76, 6.41, 12.32], [1.27, 7.48, 12.4], [0.5, 2.03, 12.43], [2.53, 1.45, 13.09], [5.38, 4.35, 13.23], [4.63, 0.78, 13.3], [3.52, 4.87, 13.4], [2.41, 8.96, 13.49], [1.66, 5.38, 13.57], [4.51, 8.29, 13.71], [0.1, 7.72, 14.34], [5.77, 2.28, 14.4], [3.3, 3.27, 14.47], [4.08, 5.95, 14.9], [1.27, 1.24, 14.99], [0.04, 5.7, 15.26], [1.55, 8.91, 15.61], [0.31, 3.63, 15.88], [3.92, 8.66, 15.97], [4.7, 1.6, 16.4], [2.23, 2.59, 16.47], [1.49, 6.89, 16.53], [3.49, 6.32, 17.16], [6.34, 9.22, 17.3], [5.6, 5.65, 17.37], [4.48, 0.0, 17.47], [3.37, 4.09, 17.56], [2.63, 0.51, 17.64], [5.48, 3.42, 17.78], [1.06, 2.85, 18.41], [0.32, 7.15, 18.47], [4.27, 8.14, 18.54], [5.05, 1.08, 18.97], [2.24, 6.11, 19.06], [1.01, 0.83, 19.33], [2.51, 4.04, 19.68], [1.28, 8.49, 19.94], [4.89, 3.79, 20.03], [5.67, 6.46, 20.46], [3.2, 7.46, 20.54], [2.46, 2.02, 20.59], [4.46, 1.45, 21.23], [0.89, 4.35, 21.37], [0.14, 0.78, 21.44], [5.45, 4.87, 21.54], [4.34, 8.96, 21.63], [3.59, 5.38, 21.71], [0.03, 8.29, 21.84], [2.04, 7.7, 22.5], [1.29, 2.29, 22.52], [5.22, 3.26, 22.57], [5.99, 5.95, 23.04], [3.19, 1.23, 23.12], [1.95, 5.7, 23.41], [3.48, 8.89, 23.75], [2.24, 3.63, 24.08], [5.83, 8.63, 24.08], [0.2, 1.61, 24.45], [4.17, 2.6, 24.6], [3.36, 6.89, 24.84], [5.34, 6.26, 25.42], [1.84, 9.24, 25.4], [1.06, 5.68, 25.47], [6.36, 0.06, 25.49], [5.35, 4.14, 25.41], [4.49, 0.45, 25.66], [0.94, 3.49, 25.93], [3.02, 2.63, 26.6], [1.96, 7.15, 26.64], [6.25, 8.2, 26.66], [0.41, 1.27, 27.0], [2.8, 0.52, 27.17], [1.76, 8.73, 28.51], [1.77, 6.86, 39.2], [3.37, 5.24, 37.92], [1.77, 6.87, 36.29], [3.37, 5.24, 34.83], [1.78, 6.89, 33.3], [3.31, 5.26, 31.86], [1.65, 6.74, 30.23], [3.74, 5.35, 28.86], [1.77, 3.62, 39.2], [3.37, 1.99, 37.92], [1.77, 3.62, 36.29], [3.37, 1.99, 34.83], [1.78, 3.58, 33.31], [3.32, 1.98, 31.78], [1.8, 3.56, 30.23], [3.8, 2.95, 28.41], [1.77, 0.37, 39.2], [3.37, 8.49, 37.92], [1.77, 0.38, 36.29], [3.37, 8.49, 34.83], [1.76, 0.37, 33.27], [3.35, 8.49, 31.73], [1.67, 0.2, 30.2], [3.74, 8.0, 28.98], [4.98, 6.86, 39.2], [0.16, 5.24, 37.92], [4.98, 6.87, 36.29], [0.16, 5.24, 34.83], [4.98, 6.9, 33.37], [0.24, 5.21, 31.86], [5.11, 6.76, 30.56], [6.2, 4.81, 28.86], [4.98, 3.62, 39.2], [0.16, 1.99, 37.92], [4.98, 3.62, 36.29], [0.16, 1.99, 34.83], [4.97, 3.6, 33.4], [0.18, 1.96, 31.74], [4.97, 3.67, 30.68], [6.22, 2.29, 28.68], [4.98, 0.37, 39.2], [0.16, 8.49, 37.92], [4.98, 0.38, 36.29], [0.16, 8.49, 34.83], [4.95, 0.39, 33.28], [0.17, 8.52, 31.77], [4.91, 0.48, 30.25], [6.04, 8.43, 28.74]], "largest_force_eV_per_A": 0.066}, "notes_on_the_results": {"warnings": ["Y₆WO₁₂'s bare levels, and so the dipole, are those of its partly filled plane, and may be far from a real surface's. So may the line-up, where the crystals hardly bond.", "The joined cell has rearranged, moving an atom of O in Y₆WO₁₂ by 1.5 Å, and another search could end elsewhere."]}, "run_times": ["structure search with the learned potential PET-MAD and D3 (143 atoms): 400 s on 16 vCPUs (AMD EPYC).", "r²SCAN+rVV10 potentials and edges of a bulk crystal in our DFT code (19 atoms): 6 s on 16 vCPUs (Intel Xeon).", "HSE06 band edges of a bulk crystal in our DFT code (19 atoms): 8 s on 60 vCPUs (AMD EPYC).", "r²SCAN+rVV10 relaxation of a slab in our DFT code, 7 runs (48 to 143 atoms): 80 to 899 s each on 16 vCPUs (AMD EPYC, Intel Xeon).", "r²SCAN+rVV10 single point of a slab in our DFT code, 3 runs (143 atoms): 196 to 1,336 s each on 60 vCPUs (AMD EPYC, Intel Xeon).", "r²SCAN+rVV10 single point of a slab in our DFT code, 4 runs (48 to 95 atoms): 37 to 182 s each on 16 vCPUs (AMD EPYC, Intel Xeon)."]}